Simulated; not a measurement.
{"series": "Selective deposition: HfCl₄ [hafnium tetrachloride] on a layer of each inhibitor on bare amorphous Al₂O₃", "what_changes": "the inhibitor", "about": "These values are gathered from the members' own records, and the series may have further members that aren't given here. A pair of members is compared in the methods that have both. The methods disagree on it if two put it in opposite orders, each by more than any stated margin, and it's otherwise too close to tell if one is within that margin. Signs are counted likewise. A percentage is null where the mean size is within the margin. Agreement between methods doesn't show that they're right.", "quantities": [{"quantity": "the whole precursor's adsorption energy on the full layer, in eV", "methods_and_checks": ["Plane-wave PAW DFT on slabs in the DFT code. Learned potentials proposed the structures, r²SCAN+rVV10 converged them, and any other method is a single point on those. Energies have no zero-point terms. Each member has the fastest of its searched reactions, by transition-state theory at 250 °C and 10 Pa, so the sort can change along the series. A product can fall back until its by-product leaves, or until a further step uses it up, which is assumed to take a second. An H atom that splits off an arriving molecule on a metal is assumed not to return. The layer is one packing in a small periodic cell, on an ideal slab, and a missing molecule repeats in every cell. A real layer has a range of gaps, and boundaries and dirt, and can spread aside to make room. A co-reactant can also change it, as by hydrolysing a silane's remaining ligands. So these numbers don't say whether a real film grows. No barrier in a layer has been checked against a measurement. Forty cases on layers were searched again, from another seed and with twice the effort. In r²SCAN+rVV10, 76 bound states moved by 0.06 eV on average (5% of the binding), and three were lower by 0.2 to 0.9 eV. 126 reactions' tops moved by 0.15 eV (13% of their mean distance from the gas's level): 12 were lower by 0.2 to 1.3 eV, and 14 higher by 0.2 to 1.0. So the fastest rate at 250 °C moved over a hundredfold on 17 of 75 faces. Both searches share their potentials and their rules for sites, and can miss the same path. These are calculated steps on ideal slabs, and no forecast of whether or where a film grows, even where the methods agree. A rule that we built on such steps called 22 of 50 published cases of selective deposition rightly (44%), where always saying “no selectivity” gets 25."], "members": [{"member": "SiMe₃(NMe₂) [(dimethylamino)trimethylsilane]", "r²SCAN+rVV10": -2.43, "rev-vdW-DF2": -2.1, "optB88-vdW": -2.36, "HSE06-D3(BJ)": -2.68, "ωB97M-V": -2.76}, {"member": "aniline", "r²SCAN+rVV10": -1.24, "rev-vdW-DF2": -1.04, "optB88-vdW": -1.36, "HSE06-D3(BJ)": -1.48, "ωB97M-V": -1.5}], "agreement": {"margin": 0.1, "all methods": {"on_each_member's_sign": {"agree": 2, "disagree": 0}, "on_each_pair's_order": {"agree": 1, "disagree": 0}}, "rev-vdW-DF2 against r²SCAN+rVV10": {"on_each_member's_sign": {"agree": 2, "disagree": 0}, "on_each_pair's_order": {"agree": 1, "disagree": 0}, "mean_difference": 0.265, "mean_absolute_difference_as_percent_of_the_mean_size": 14.4, "mean_absolute_difference_in_changes_between_members_as_percent_of_their_mean_size": 10.9}, "optB88-vdW against r²SCAN+rVV10": {"on_each_member's_sign": {"agree": 2, "disagree": 0}, "on_each_pair's_order": {"agree": 1, "disagree": 0}, "mean_difference": -0.025, "mean_absolute_difference_as_percent_of_the_mean_size": 5.2, "mean_absolute_difference_in_changes_between_members_as_percent_of_their_mean_size": 16.0}, "HSE06-D3(BJ) against r²SCAN+rVV10": {"on_each_member's_sign": {"agree": 2, "disagree": 0}, "on_each_pair's_order": {"agree": 1, "disagree": 0}, "mean_difference": -0.245, "mean_absolute_difference_as_percent_of_the_mean_size": 13.4, "mean_absolute_difference_in_changes_between_members_as_percent_of_their_mean_size": 0.8}, "ωB97M-V against r²SCAN+rVV10": {"on_each_member's_sign": {"agree": 2, "disagree": 0}, "on_each_pair's_order": {"agree": 1, "disagree": 0}, "mean_difference": -0.295, "mean_absolute_difference_as_percent_of_the_mean_size": 16.1, "mean_absolute_difference_in_changes_between_members_as_percent_of_their_mean_size": 5.9}}}, {"quantity": "the energy of the fastest reaction's top on the full layer, from the reactants, in eV"}]}